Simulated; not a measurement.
{"series": "added HX (5.7 per nm², or 1/2 for each (1×1) cell of the unreconstructed face), on bare MgO(100)", "what_changes": "the halogen X", "about": "These values are gathered from the members' own records, and the series may have further members that aren't given here. A pair of members is compared in the methods that have both. The methods disagree on it if two put it in opposite orders, each by more than any stated margin, and it's otherwise too close to tell if one is within that margin. Signs are counted likewise. A percentage is null where the mean size is within the margin. Agreement between methods doesn't show that they're right.", "quantities": [{"quantity": "the mean energy of HX(g) → HX(surface, split or whole), in eV", "methods_and_checks": ["r²SCAN+rVV10, on the lowest structures that a search on learned potentials and DFT's relaxations found. A mean or a change counts from the starting surface. RPBE, rev-vdW-DF2 and HSE06 are single points on the r²SCAN+rVV10 structures and lattice, and of those only rev-vdW-DF2 has dispersion. The cell keeps the untreated lattice, so a modified layer can be strained. Energies have no zero-point, thermal or spin–orbit terms, and none is a barrier. These values haven't been checked against measurements."], "members": [{"member": "F", "note": "Back bonds broken in the cell: 22. Added atoms that lie beneath a neighbour, other than H on N, O or a halogen: 0. Atoms other than H, N, O, S and halogens that lie over 1.2 Å from the starting places that they best match: 4 Mg (up to 5.1 Å; 4 lifted by over 1.5 Å, and at most 2.1). Still whole: 0 of the 8 HF. New bonds among the surface's own atoms: 6 Mg–O.", "r²SCAN+rVV10": -1.98, "RPBE": -1.44, "rev-vdW-DF2": -1.75, "HSE06": -1.78}, {"member": "Cl", "note": "Back bonds broken in the cell: 10. Added atoms that lie beneath a neighbour, other than H on N, O or a halogen: 0. Atoms other than H, N, O, S and halogens that lie over 1.2 Å from the starting places that they best match: 2 Mg (up to 5.2 Å; 2 lifted by over 1.5 Å, and at most 2.4). Still whole: 0 of the 8 HCl. New bonds among the surface's own atoms: 2 Mg–O.", "r²SCAN+rVV10": -1.39, "RPBE": -0.74, "rev-vdW-DF2": -1.17, "HSE06": -1.16}, {"member": "Br", "note": "Back bonds broken in the cell: 10. Added atoms that lie beneath a neighbour, other than H on N, O or a halogen: 0. Atoms other than H, N, O, S and halogens that lie over 1.2 Å from the starting places that they best match: 2 Mg (up to 5.2 Å; 2 lifted by over 1.5 Å, and at most 2.4). Still whole: 0 of the 8 HBr. New bonds among the surface's own atoms: 2 Mg–O.", "r²SCAN+rVV10": -1.38, "RPBE": -0.72, "rev-vdW-DF2": -1.17, "HSE06": -1.13}], "agreement": {"margin": 0.03, "all methods": {"on_each_member's_sign": {"agree": 3, "disagree": 0}, "on_each_pair's_order": {"agree": 2, "disagree": 0, "too_close_to_tell": 1}}, "RPBE against r²SCAN+rVV10": {"on_each_member's_sign": {"agree": 3, "disagree": 0}, "on_each_pair's_order": {"agree": 2, "disagree": 0, "too_close_to_tell": 1}, "mean_difference": 0.617, "mean_absolute_difference_as_percent_of_the_mean_size": 38.9, "mean_absolute_difference_in_changes_between_members_as_percent_of_their_mean_size": 20.0}, "rev-vdW-DF2 against r²SCAN+rVV10": {"on_each_member's_sign": {"agree": 3, "disagree": 0}, "on_each_pair's_order": {"agree": 2, "disagree": 0, "too_close_to_tell": 1}, "mean_difference": 0.22, "mean_absolute_difference_as_percent_of_the_mean_size": 13.9, "mean_absolute_difference_in_changes_between_members_as_percent_of_their_mean_size": 3.3}, "HSE06 against r²SCAN+rVV10": {"on_each_member's_sign": {"agree": 3, "disagree": 0}, "on_each_pair's_order": {"agree": 2, "disagree": 0, "too_close_to_tell": 1}, "mean_difference": 0.227, "mean_absolute_difference_as_percent_of_the_mean_size": 14.3, "mean_absolute_difference_in_changes_between_members_as_percent_of_their_mean_size": 8.3}}}, {"quantity": "the rise of the vacuum level over the slab's inside, in eV", "methods_and_checks": ["r²SCAN+rVV10, on the lowest structures that a search on learned potentials and DFT's relaxations found. A mean or a change counts from the starting surface. RPBE, rev-vdW-DF2 and HSE06 are single points on the r²SCAN+rVV10 structures and lattice, and of those only rev-vdW-DF2 has dispersion. The cell keeps the untreated lattice, so a modified layer can be strained. Energies have no zero-point, thermal or spin–orbit terms, and none is a barrier. These values haven't been checked against measurements. A rebuilt layer's shift of levels depends on the structure that its search ended in, which all the methods share. In 76 such layers a second search moved it by a mean 22% (0.24 eV) in r²SCAN+rVV10, and by up to 2 eV, with a change of sign. It moved 78 plain overlayers' shifts by a mean 4%, and seven of those by 0.05 to 0.5 eV."], "members": [{"member": "F", "r²SCAN+rVV10": -0.88, "RPBE": -0.81, "rev-vdW-DF2": -0.87, "HSE06": -0.8}, {"member": "Cl", "r²SCAN+rVV10": 2.55, "RPBE": 2.53, "rev-vdW-DF2": 2.41, "HSE06": 2.68}, {"member": "Br", "r²SCAN+rVV10": 2.73, "RPBE": 2.69, "rev-vdW-DF2": 2.56, "HSE06": 2.86}], "agreement": {"margin": 0.03, "all methods": {"on_each_member's_sign": {"agree": 3, "disagree": 0}, "on_each_pair's_order": {"agree": 3, "disagree": 0}}, "RPBE against r²SCAN+rVV10": {"on_each_member's_sign": {"agree": 3, "disagree": 0}, "on_each_pair's_order": {"agree": 3, "disagree": 0}, "mean_difference": 0.00333, "mean_absolute_difference_as_percent_of_the_mean_size": 2.1, "mean_absolute_difference_in_changes_between_members_as_percent_of_their_mean_size": 3.0}, "rev-vdW-DF2 against r²SCAN+rVV10": {"on_each_member's_sign": {"agree": 3, "disagree": 0}, "on_each_pair's_order": {"agree": 3, "disagree": 0}, "mean_difference": -0.1, "mean_absolute_difference_as_percent_of_the_mean_size": 5.2, "mean_absolute_difference_in_changes_between_members_as_percent_of_their_mean_size": 5.0}, "HSE06 against r²SCAN+rVV10": {"on_each_member's_sign": {"agree": 3, "disagree": 0}, "on_each_pair's_order": {"agree": 3, "disagree": 0}, "mean_difference": 0.113, "mean_absolute_difference_as_percent_of_the_mean_size": 5.5, "mean_absolute_difference_in_changes_between_members_as_percent_of_their_mean_size": 1.4}}}, {"quantity": "the energy to take off MgX₂(g), in eV", "methods_and_checks": ["r²SCAN+rVV10. Each value is one local removal from the lowest structure that a search found, with ligands from within 5 Å. What stays behind was only relaxed, so a value is an upper bound, and can jump by several eV between members with the atom that was within reach and how well its hole heals. All the methods share those structures, so their agreement doesn't make such a jump a trend in etching. None has been checked against a measurement. RPBE, rev-vdW-DF2 and HSE06 are single points on the r²SCAN+rVV10 structures and lattice, and of those only rev-vdW-DF2 has dispersion. The cell keeps the untreated lattice, so a modified layer can be strained. Energies have no zero-point, thermal or spin–orbit terms, and none is a barrier."], "members": [{"member": "F", "note": "Bonds cut: 3 Mg–O and 5 Mg–F. It had 2 of its 2 ligands already.", "r²SCAN+rVV10": 6.65, "RPBE": 4.53, "rev-vdW-DF2": 5.82, "HSE06": 5.74}, {"member": "Cl", "note": "Bonds cut: 1 Mg–O and 4 Mg–Cl. It had 2 of its 2 ligands already.", "r²SCAN+rVV10": 3.15, "RPBE": 1.54, "rev-vdW-DF2": 2.69, "HSE06": 2.36}, {"member": "Br", "note": "Bonds cut: 1 Mg–O and 3 Mg–Br. It had 2 of its 2 ligands already.", "r²SCAN+rVV10": 2.87, "RPBE": 1.26, "rev-vdW-DF2": 2.47, "HSE06": 2.05}], "agreement": {"margin": 0.03, "all methods": {"on_each_member's_sign": {"agree": 3, "disagree": 0}, "on_each_pair's_order": {"agree": 3, "disagree": 0}}, "RPBE against r²SCAN+rVV10": {"on_each_member's_sign": {"agree": 3, "disagree": 0}, "on_each_pair's_order": {"agree": 3, "disagree": 0}, "mean_difference": -1.78, "mean_absolute_difference_as_percent_of_the_mean_size": 42.1, "mean_absolute_difference_in_changes_between_members_as_percent_of_their_mean_size": 13.5}, "rev-vdW-DF2 against r²SCAN+rVV10": {"on_each_member's_sign": {"agree": 3, "disagree": 0}, "on_each_pair's_order": {"agree": 3, "disagree": 0}, "mean_difference": -0.563, "mean_absolute_difference_as_percent_of_the_mean_size": 13.3, "mean_absolute_difference_in_changes_between_members_as_percent_of_their_mean_size": 11.4}, "HSE06 against r²SCAN+rVV10": {"on_each_member's_sign": {"agree": 3, "disagree": 0}, "on_each_pair's_order": {"agree": 3, "disagree": 0}, "mean_difference": -0.84, "mean_absolute_difference_as_percent_of_the_mean_size": 19.9, "mean_absolute_difference_in_changes_between_members_as_percent_of_their_mean_size": 3.2}}}, {"quantity": "the energy to take off H₂O(g), in eV", "methods_and_checks": ["r²SCAN+rVV10. Each value is one local removal from the lowest structure that a search found, with ligands from within 5 Å. What stays behind was only relaxed, so a value is an upper bound, and can jump by several eV between members with the atom that was within reach and how well its hole heals. All the methods share those structures, so their agreement doesn't make such a jump a trend in etching. None has been checked against a measurement. RPBE, rev-vdW-DF2 and HSE06 are single points on the r²SCAN+rVV10 structures and lattice, and of those only rev-vdW-DF2 has dispersion. The cell keeps the untreated lattice, so a modified layer can be strained. Energies have no zero-point, thermal or spin–orbit terms, and none is a barrier."], "members": [{"member": "F", "note": "Bonds cut: 3 Mg–O and 1 O–H. It had 1 of its 2 ligands, and took 1 from other atoms.", "r²SCAN+rVV10": 3.88, "RPBE": 2.78, "rev-vdW-DF2": 3.45, "HSE06": 3.45}, {"member": "Cl", "note": "Bonds cut: 4 Mg–O and 1 O–H. It had 1 of its 2 ligands, and took 1 from other atoms.", "r²SCAN+rVV10": 2.42, "RPBE": 1.51, "rev-vdW-DF2": 2.12, "HSE06": 2.05}, {"member": "Br", "note": "Bonds cut: 4 Mg–O and 1 O–H. It had 1 of its 2 ligands, and took 1 from other atoms.", "r²SCAN+rVV10": 2.07, "RPBE": 1.22, "rev-vdW-DF2": 1.89, "HSE06": 1.71}], "agreement": {"margin": 0.03, "all methods": {"on_each_member's_sign": {"agree": 3, "disagree": 0}, "on_each_pair's_order": {"agree": 3, "disagree": 0}}, "RPBE against r²SCAN+rVV10": {"on_each_member's_sign": {"agree": 3, "disagree": 0}, "on_each_pair's_order": {"agree": 3, "disagree": 0}, "mean_difference": -0.953, "mean_absolute_difference_as_percent_of_the_mean_size": 34.2, "mean_absolute_difference_in_changes_between_members_as_percent_of_their_mean_size": 13.8}, "rev-vdW-DF2 against r²SCAN+rVV10": {"on_each_member's_sign": {"agree": 3, "disagree": 0}, "on_each_pair's_order": {"agree": 3, "disagree": 0}, "mean_difference": -0.303, "mean_absolute_difference_as_percent_of_the_mean_size": 10.9, "mean_absolute_difference_in_changes_between_members_as_percent_of_their_mean_size": 13.8}, "HSE06 against r²SCAN+rVV10": {"on_each_member's_sign": {"agree": 3, "disagree": 0}, "on_each_pair's_order": {"agree": 3, "disagree": 0}, "mean_difference": -0.387, "mean_absolute_difference_as_percent_of_the_mean_size": 13.9, "mean_absolute_difference_in_changes_between_members_as_percent_of_their_mean_size": 3.9}}}]}